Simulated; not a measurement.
{"formula": "Na5TlS4", "space_group": "P2_1/m", "property": "band gap", "method": {"name": "HSE06, without phonons or spin–orbit coupling, but for the values that name the coupling", "program": "dft", "known_error": "In our tests on 150 semiconductors to which it gave 1 to 4 eV, HSE06 missed the measured gap by 0.3 eV on average, and was up to about 1 eV too narrow in ionic ones."}, "notes": ["The change that spin–orbit coupling makes to the gap is from HSE06 made self-consistent with it."], "structure": {"cell": {"a": 6.789, "b": 8.854, "c": 7.83, "beta": 90.79}, "sites": [["Na", "2a", 0, 0, 0], ["Na", "2e", 0.0166, 0.25, 0.4751], ["Na", "2e", 0.3323, 0.25, 0.8368], ["Na", "4f", 0.3444, 0.5155, 0.3344], ["Tl", "2e", 0.6372, 0.25, 0.1726], ["S", "2e", 0.2593, 0.25, 0.1757], ["S", "2e", 0.7642, 0.25, 0.8684], ["S", "4f", 0.2319, 0.5149, 0.6702]], "relaxed_in": "r²SCAN", "starting_structure": "a guess, made by putting other elements into another crystal's structure, and relaxing or resizing it with learned potentials"}, "values": {"band_gap_eV": 2.34, "gap_type": "direct", "valence_top_at": "Γ", "conduction_bottom_at": "Γ", "least_direct_gap_eV": 2.34, "band_gap_with_spin_orbit_eV": 2.34, "least_direct_gap_with_spin_orbit_eV": 2.34}, "ground_state": {"method": "r²SCAN", "program": "dft", "energy_above_hull_meV_per_atom": 0, "band_gap_eV": 1.81, "band_gap_with_spin_orbit_eV": 1.82, "magnetic_order": "none"}, "run_times": {"this_property": ["HSE06 single point with band energies (20 atoms, 24 k-points, bands at 4 k-points): 27 s on 16 vCPUs (Intel Xeon).", "HSE06 single point (20 atoms, 8 k-points): 10 s on 16 vCPUs (Intel Xeon).", "HSE06+SOC single point (20 atoms, 8 k-points): 61 s on 16 vCPUs (Intel Xeon).", "Together these used 26 vCPU-minutes."]}}